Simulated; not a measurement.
{"film": "amorphous InGaZnO₄", "defect": "two H in an oxygen vacancy", "series": "Pairs of H in oxygen vacancies in amorphous InGaZnO₄, from site to site", "method": "Plane-wave PAW DFT in our DFT code, at the one k-point (¼, ¼, ¼) and at the film's own fixed lattice. r²SCAN found the structures, with the middle of a smooth cutoff at 330 eV in the searches and then at 540 eV. HSE06, DD-PBE0 and HISS are single points at those structures, at 510 eV. DD-PBE0 has 1/ε∞ = 0.276 of exact exchange, by the film's calculated ε∞, and HISS is a double range-separated hybrid. An even number of electrons was relaxed without spin, and then tested for a lower magnetic state in r²SCAN, but in the hybrids only at saddles with a narrow gap. \"HSE06, relaxed\" is no single point, but has each structure converged again in HSE06. At each charge DFT relaxed starting structures about the site, and for a full shell that stayed there a learned potential proposed more. The lowest form at the site was taken, which needn't be the lowest in the cell. Where hops were searched, it then settled, step by step, into any lower minimum that it reaches with its electrons kept, either over less than 0.2 eV or, if that minimum is no hop away, by a way no higher than its lowest hop. Values are for the settled form unless they say otherwise. At charge 0 only forms with both H on metals were searched, and others may lie lower. At +2, which was searched less widely, the pair is H₂, or one H on metal with a hydroxyl near it. A hop moves an O or H by over 1.5 Å to another site, or changes what an H is bonded to. It keeps any trapped electrons at every minimum and saddle on its way, and in r²SCAN has a barrier back of at least 0.15 eV. Its barrier is r²SCAN's highest saddle over the start, with no zero-point energy or correction for images. Where it has several, those within 0.1 eV of that one were tested too, and some lower ones, as where its prefactor is large. Its rate adds the waiting time over any of them that lengthens the wait by a quarter or more in some method. An untested one may still be the slowest. A rate is along that one way, and counts no time in any minimum but the start. A hop's end may fall further. A single hop may be undone, so these aren't the activation energies of diffusion. Climbing-image nudged elastic bands (NEBs) ran towards the likeliest neighbouring minima. A saddle was sought at each hump, and any that converged was relaxed down both sides, until saddles, or NEBs with no hump, joined the two ends, or a few rounds had run. The lowest hops found are given, with each sort of end in turn. Rates are from harmonic transition-state theory with quantum modes and no thermal expansion, times Skodje and Truhlar's tunnelling factor for a parabolic barrier. A prefactor is one saddle's rate divided by exp(−barrier/kT), so it includes the zero-point energy, which the barrier leaves out. Every method's rate has r²SCAN's prefactor, in which any other mode within 15 cm⁻¹ of zero counts as 15. The modes are the whole cell's, at the lower cutoff. Structures and charges are r²SCAN's. In, Ga and Zn count as bonded to O within 2.65, 2.35 and 2.5 Å, and to H within 2.45, 2.2 and 2.25. A bond to O is broken or made if it passes that by 0.15 Å on both sides. Coordinates are in Å from the O, the vacant site, the H or the middle of two H.", "film's_making": "The film is modelled by 8 cubic, periodic and stoichiometric cells of 168 atoms, with no surface and no hydrogen of their own. A learned potential cooled each from a melt, at 10 K/ps from 1,900 to 700 K, at no pressure. r²SCAN relaxed the cells to zero pressure, though a cube keeps a shear stress of about 1 GPa, and aged them: it put a vacancy (neutral, and +2) or a proton at each O, or a hydride beside each metal atom, relaxed, undid that and relaxed again, and kept any form that was over 0.04 eV lower with no O–O or metal–metal bond. A wider search can still find lower ones. A sputtered or ALD film isn't made so, and its structure may differ.", "known_errors": "At 34 sites r²SCAN's search was repeated with twice the effort and another seed. Of their 50 lowest barriers, 37 stayed within 0.05 eV. The rest moved by a median of 24%, and three several-fold, mostly as the defect began in another form. At the full cutoff and with opposite finite differences, 12 hops' r²SCAN prefactors moved by 0.08 of a decade (root mean square; 20%), but the harmonic approximation itself wasn't tested. Converged again in cells eight times as large, in r²SCAN at the lower cutoff, 61 barriers moved by 0.10 eV (root mean square; 12% of their mean), and most where the defect rearranges the film widely. Nine more had saddles whose filled level lay over r²SCAN's conduction edge or within 0.3 eV of it, and at least four of those ionised. Even with their electrons kept at the defect, the nine fell by 25% on average (17% in HSE06 at those structures), and two by over 75%. At the same structures, 31 r²SCAN barriers differed in VASP by 0.05 eV (root mean square; 6%). Against the RPA at the same structures, 36 barriers of defects with H were on average 12% lower in r²SCAN, and 7 to 8% in HSE06 and DD-PBE0, while HISS's scattered by 12%. For 24 of bare vacancies, the root mean square difference was 5% in HSE06 and DD-PBE0, 10% in r²SCAN and 14% in HISS.", "lab_check": "We found no measured barrier or rate that is known to be this defect's, so these values are unchecked. Models of films' anneals and transistors' drift that were built on like calculations have missed their tests against measurements.", "cell": {"atoms": "In24 Ga24 Zn24 O96", "side_Å": 12.96, "film's_density_g/cm³": 5.84}, "site": "cell 4, site 130 (Ga2Zn), an O that was chosen at random, apart from its cell's others", "charges": [{"charge": "0", "start": {"vacant_O_site_in_the_perfect_film": {"its_metals_(and_how_many_O_each_has)": "Ga at 1.93 Å (4 O), Zn at 1.95 Å (5 O), Ga at 1.97 Å (5 O)", "Bader_charge_e": -1.31, "electron's_potential_energy_over_the_mean_at_O_eV": 0.62}, "hydrogen_is": "two H on metals", "hydrogen": [{"nearest_O_Å": 2.551, "its_metals": "Zn at 1.71 Å (4 O), Ga at 1.75 Å (4 O)", "other_H_Å": 2.651, "Bader_charge_e": -0.48}, {"nearest_O_Å": 2.494, "its_metals": "Zn at 1.63 Å (3 O), Ga at 1.68 Å (4 O)", "other_H_Å": 2.651, "Bader_charge_e": -0.45}]}, "search": "61 relaxations at neighbouring places, 27 NEBs and 39 saddles", "hops": [{"hop": "H moves among the metals", "saddles_on_the_way": 1, "H_moves_Å": [1.7, 0.24], "film's_change": {"furthest_move": "Zn by 1.18 Å", "move_over_0.5_Å": "1 Zn", "bonds_broken": "1 In–O and 1 Zn–O"}, "saddle": {"its_unstable_mode_moves_most": "H", "hydrogen": [{"nearest_O_Å": 2.523, "its_metals": "Zn at 1.58 Å (4 O)", "other_H_Å": 2.588, "Bader_charge_e": -0.44}, {"nearest_O_Å": 2.414, "its_metals": "Zn at 1.61 Å (3 O), Ga at 1.65 Å (4 O)", "other_H_Å": 2.588, "Bader_charge_e": -0.45}], "atoms_within_3.5_Å_of_the_moving_H_xyz": "H 0.00 0.00 0.00; Zn 1.53 -0.07 -0.38; O -2.41 -0.70 0.29; H -0.54 1.68 -1.89; Zn -0.42 2.29 1.29; Ga -1.69 -1.80 -1.00; O -0.55 0.81 2.56; O 2.11 -0.79 1.72; O 1.43 0.26 -2.47; Ga -2.00 -0.28 2.05; Zn -0.46 0.45 -2.93; O -1.95 2.39 0.22; O 2.78 1.44 0.07; O -0.86 -3.05 0.03; O 2.38 -1.97 -0.93; Ga 1.07 -0.07 3.06; O -1.49 -1.17 -2.71", "imaginary_wavenumber_cm⁻¹": 175}, "end": {"hydrogen_is": "two H on metals", "hydrogen": [{"nearest_O_Å": 2.608, "its_metals": "Zn at 1.66 Å (4 O), Zn at 1.66 Å (3 O)", "other_H_Å": 2.379, "Bader_charge_e": -0.44}, {"nearest_O_Å": 2.435, "its_metals": "Zn at 1.61 Å (3 O), Ga at 1.65 Å (4 O)", "other_H_Å": 2.379, "Bader_charge_e": -0.45}]}, "end_over_the_start_eV": {"r²SCAN": -0.08, "HSE06": -0.12, "DD-PBE0": -0.12, "HISS": -0.15, "HSE06, relaxed": -0.12}, "barrier_eV": {"r²SCAN": 0.23, "HSE06": 0.19, "DD-PBE0": 0.19, "HISS": 0.14, "HSE06, relaxed": 0.19}, "barrier's_range_across_methods": {"eV": 0.09, "percent_of_their_mean": 46}, "zero-point_change_eV": -0.01, "rates": {"100 °C": {"prefactor_THz": 7.0, "log10_of_the_rate_per_second": {"r²SCAN": 9.7, "HSE06": 10.3, "DD-PBE0": 10.3, "HISS": 10.9, "HSE06, relaxed": 10.2}, "range_in_decades": 1.2, "H's_rate_over_D's": 1.2}, "250 °C": {"prefactor_THz": 7.4, "log10_of_the_rate_per_second": {"r²SCAN": 10.6, "HSE06": 11.0, "DD-PBE0": 11.1, "HISS": 11.5, "HSE06, relaxed": 11.0}, "range_in_decades": 0.8, "H's_rate_over_D's": 1.2}, "400 °C": {"prefactor_THz": 7.7, "log10_of_the_rate_per_second": {"r²SCAN": 11.1, "HSE06": 11.5, "DD-PBE0": 11.5, "HISS": 11.8, "HSE06, relaxed": 11.4}, "range_in_decades": 0.7, "H's_rate_over_D's": 1.2}}}, {"hop": "from two H on metals to one H on metal and a hydroxyl", "saddles_on_the_way": 1, "H_moves_Å": [0.35, 2.55], "film's_change": {"furthest_move": "O by 1.30 Å", "move_over_0.5_Å": "2 O", "bonds_broken": "1 In–O and 1 Ga–O", "bonds_made": "1 In–O"}, "saddle": {"its_unstable_mode_moves_most": "H", "hydrogen": [{"nearest_O_Å": 2.548, "its_metals": "Zn at 1.71 Å (4 O), Ga at 1.72 Å (3 O)", "other_H_Å": 3.556, "Bader_charge_e": -0.48}, {"nearest_O_Å": 1.442, "next_O_Å": 2.53, "between_those_O_Å": 3.08, "nearest_O's_metals": "Zn at 2.04 Å (4 O), In at 2.21 Å (6 O), In at 2.22 Å (6 O)", "its_metals": "Ga at 1.72 Å (3 O), Zn at 1.86 Å (3 O), Zn at 2.21 Å (4 O)", "other_H_Å": 3.556, "Bader_charge_e": -0.1}], "atoms_within_3.5_Å_of_the_moving_H_xyz": "H 0.00 0.00 0.00; O -1.40 -0.33 0.09; Ga 0.76 1.33 0.76; Zn 1.54 -0.85 -0.58; Zn -1.08 -0.20 -1.92; O 0.38 0.64 2.42; O 0.85 -0.47 -2.47; O 0.65 -2.61 -0.37; In -1.45 -0.43 2.30; O -0.64 2.69 0.85; In -2.61 1.53 0.08; O -1.82 1.55 -1.93; O 2.24 2.32 0.30; Ga 0.77 -3.06 1.43", "imaginary_wavenumber_cm⁻¹": 1056}, "end": {"hydrogen_is": "one H on metal and a hydroxyl", "hydrogen": [{"nearest_O_Å": 2.55, "its_metals": "Ga at 1.66 Å (3 O), Zn at 1.69 Å (4 O)", "other_H_Å": 3.455, "Bader_charge_e": -0.47}, {"nearest_O_Å": 0.976, "next_O_Å": 1.88, "between_those_O_Å": 2.75, "nearest_O's_metals": "Zn at 2.08 Å (4 O), In at 2.35 Å (5 O), In at 2.48 Å (6 O)", "other_H_Å": 3.455, "Bader_charge_e": 0.56}], "trapped_electrons": {"of_the_highest_filled_level": "Ga with 3 O has 23% (and gains 0.75 e), Zn with 3 O has 15% (and gains 0.30 e)", "closest_of_those_metals": "Ga–Zn at 2.48 Å, against 3.27 in the perfect film"}}, "end_over_the_start_eV": {"r²SCAN": 0.46, "HSE06": 0.49, "DD-PBE0": 0.53, "HISS": 0.71, "HSE06, relaxed": 0.47}, "barrier_eV": {"r²SCAN": 1.13, "HSE06": 1.27, "DD-PBE0": 1.32, "HISS": 1.52, "HSE06, relaxed": 1.26}, "barrier's_range_across_methods": {"eV": 0.4, "percent_of_their_mean": 31}, "zero-point_change_eV": -0.11, "rates": {"100 °C": {"prefactor_THz": 770.0, "log10_of_the_rate_per_second": {"r²SCAN": -0.3, "HSE06": -2.3, "DD-PBE0": -2.9, "HISS": -5.7, "HSE06, relaxed": -2.2}, "range_in_decades": 5.4, "H's_rate_over_D's": 2.9}, "250 °C": {"prefactor_THz": 280.0, "log10_of_the_rate_per_second": {"r²SCAN": 3.6, "HSE06": 2.2, "DD-PBE0": 1.7, "HISS": -0.2, "HSE06, relaxed": 2.3}, "range_in_decades": 3.8, "H's_rate_over_D's": 2.0}, "400 °C": {"prefactor_THz": 190.0, "log10_of_the_rate_per_second": {"r²SCAN": 5.8, "HSE06": 4.8, "DD-PBE0": 4.4, "HISS": 2.9, "HSE06, relaxed": 4.8}, "range_in_decades": 3.0, "H's_rate_over_D's": 1.7}}}, {"hop": "from two H on metals to H₂", "saddles_on_the_way": 1, "H_moves_Å": [2.68, 2.47], "film's_change": {"furthest_move": "Ga by 0.67 Å", "move_over_0.5_Å": "1 Ga", "bonds_made": "1 Zn–O"}, "saddle": {"its_unstable_mode_moves_most": "H", "hydrogen": [{"nearest_O_Å": 2.384, "its_metals": "Ga at 1.97 Å (3 O), Zn at 2.00 Å (4 O), Zn at 2.19 Å (3 O)", "other_H_Å": 0.957, "Bader_charge_e": -0.04}, {"nearest_O_Å": 2.498, "its_metals": "Zn at 1.86 Å (3 O), Ga at 1.92 Å (4 O)", "other_H_Å": 0.957, "Bader_charge_e": -0.31}], "atoms_within_3.5_Å_of_the_moving_H_xyz": "H 0.00 0.00 0.00; H -0.32 0.71 -0.55; Ga -0.65 -1.85 0.17; Zn 1.77 -0.77 0.53; Zn -0.09 -0.16 -2.18; O 1.74 -0.24 -1.62; O -2.04 -1.20 1.25; O -1.15 -1.72 -1.70; Ga -1.45 2.27 -0.60; O -1.73 1.86 1.16; O -2.81 1.09 -1.20; O 3.02 0.80 0.96; O 0.06 3.12 -1.22", "imaginary_wavenumber_cm⁻¹": 433}, "end": {"hydrogen_is": "H₂", "hydrogen": [{"nearest_O_Å": 2.138, "other_H_Å": 0.748, "Bader_charge_e": -0.02}, {"nearest_O_Å": 2.108, "other_H_Å": 0.748, "Bader_charge_e": 0.0}], "trapped_electrons": {"of_the_highest_filled_level": "Ga with 3 O has 24% (and gains 0.76 e), Zn with 4 O has 17% (and gains 0.33 e)", "closest_of_those_metals": "Ga–Zn at 2.59 Å, against 3.42 in the perfect film"}}, "end_over_the_start_eV": {"r²SCAN": 0.88, "HSE06": 0.93, "DD-PBE0": 0.98, "HISS": 1.12, "HSE06, relaxed": 0.93}, "barrier_eV": {"r²SCAN": 1.55, "HSE06": 1.61, "DD-PBE0": 1.66, "HISS": 1.8, "HSE06, relaxed": 1.61}, "barrier's_range_across_methods": {"eV": 0.24, "percent_of_their_mean": 15}, "zero-point_change_eV": -0.06, "rates": {"100 °C": {"prefactor_THz": 40.0, "log10_of_the_rate_per_second": {"r²SCAN": -7.4, "HSE06": -8.1, "DD-PBE0": -8.8, "HISS": -10.7, "HSE06, relaxed": -8.1}, "range_in_decades": 3.3, "H's_rate_over_D's": 1.8}, "250 °C": {"prefactor_THz": 26.0, "log10_of_the_rate_per_second": {"r²SCAN": -1.5, "HSE06": -2.1, "DD-PBE0": -2.5, "HISS": -3.9, "HSE06, relaxed": -2.1}, "range_in_decades": 2.4, "H's_rate_over_D's": 1.5}, "400 °C": {"prefactor_THz": 22.0, "log10_of_the_rate_per_second": {"r²SCAN": 1.7, "HSE06": 1.3, "DD-PBE0": 0.9, "HISS": -0.1, "HSE06, relaxed": 1.3}, "range_in_decades": 1.8, "H's_rate_over_D's": 1.4}}, "notes": ["At the end, in r²SCAN, the highest filled level lies over the conduction edge or within 0.3 eV of it, so in a larger cell the band may take its electrons."]}]}], "note_on_the_runs": "A run of rough relaxations has up to four, with the time of all and the steps of the longest.", "run_times": ["rough r²SCAN relaxations of a search, in our DFT code, 16 runs (169 atoms): 294 to 661 s each on 8 vCPUs (AMD EPYC, Intel Xeon).", "rough r²SCAN bands, with their saddles and descents, in our DFT code, 27 runs (169 atoms): 415 to 2,308 s each on 8 vCPUs (AMD EPYC).", "r²SCAN saddle search and single point, in our DFT code, 3 runs (169 atoms): 213 to 278 s each on 8 vCPUs (AMD EPYC).", "single points in HSE06, DD-PBE0, HISS, with the search for lower states, in our DFT code, 6 runs (169 atoms): 38 to 104 s each on one H200.", "HSE06 saddle search and single point, in our DFT code, 3 runs (169 atoms): 29 to 36 s each on one H200.", "r²SCAN relaxation and single point, in our DFT code, 3 runs (169 atoms): 184 to 248 s each on 8 vCPUs (AMD EPYC).", "HSE06 relaxation and single point, in our DFT code, 3 runs (169 atoms): 21 to 40 s each on one H200.", "the whole cell's rough r²SCAN force constants, by finite differences, in our DFT code, 4 runs (169 atoms): 173 to 222 s each on one H200."]}